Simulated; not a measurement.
{"property": "local vibrational modes of a defect", "host": "β-Ga₂O₃", "formula": "Ga2O3", "defect": "Be on a site of Ga paired with Ca on a site of Ga", "symbol": "Be_Ga–Ca_Ga", "charge": "-1", "space_group_of_the_host": "C2/m", "series": ["Local modes of Be on a site of Ga paired with another defect, in β-Ga₂O₃", "Local modes of Be_Ga–Ca_Ga in β-Ga₂O₃, by charge", "Local modes of Be_Ga–Ca_Ga(-1) across hosts"], "method": "Every value is calculated by DFT, and not measured, in the plane-wave PAW program VASP 6.6.1, and is in the meta-GGA r²SCAN unless it's under another method's name. The cell has 80 sites, on the lattice of r²SCAN in our DFT code, with one mean-value k-point, a cutoff of 500 eV and the PAW files Be, Ca_sv_GW, Ga_d_GW and O_GW_new. Its charge has a uniform background, and its forces no correction for that. Each run began with a rough one in PBEsol, from neutral atoms, whose mismatch in charge can set off a BRMIX warning there. The form and spin that it starts from were the lowest at this charge in HSE06, in a search of many sites, shapes and spins in our DFT code, on an earlier build, in which this charge is stable for some Fermi levels. That leaves out states whose carrier spreads into the host's bands. Such a search misses a lower form in about 4% of cases. r²SCAN relaxed that start, and moved the light atom (Be#1) by ±0.02 Å along three axes. The other force constants began as the perfect supercell's in r²SCAN, with guessed springs for new bonds. Those that a local mode needs were then calculated, by further moves along it, until at least 95% of it lay along calculated moves. That analysis is by our own code. To compare methods, the screened hybrid HSE06 and the GGAs PBEsol and RPBE were each set to relax the defect in that cell, and to move one light atom there along its stiffest axis. All keep that one lattice. Each method's own would change its values. There is no dispersion term, spin–orbit coupling, temperature or zero-point expansion of the lattice.", "lab_check": "For modes of heavier atoms, r²SCAN passed a check against 45 measured lines in semiconductors, with none in an oxide. It found no mode for one. Its harmonic values of the rest were 2.0% off on average and 9% at worst, and its changes between defects in one host were 8% off, with the right sign in 269 of the 270 that were over 3%. HSE06 was about 2% off, and PBEsol and RPBE 3 to 4% too low. Over both H and heavier atoms, 45 isotope shifts were 4.6% off. Most of the measured lines were read in abstracts, reviews and tables, and no mode in a gap of the host's bands was among them.", "known_error": "In 95 defects in oxides, nitrides and other crystals with wide gaps, a cell of about twice this size changed local modes by 0.5% on average and 2.6% at most, but for one that relaxed otherwise. A 2×2×2 k-mesh changed those of about 120 defects by 0.2% on average and 3% at most. Harder PAW files at 950 eV changed 115 defects' modes by 0.5% on average and 7% at most. Moving every atom changed three defects' by at most 0.2%. A mode near a band's edge can count as local in one cell and not in another, and one can be missed if it's weakly localised, above all in a gap, or if it lies mostly on a displaced neighbour. Under 1,000 cm⁻¹ HSE06's values, which come from its forces, are now and then rough. ", "definitions": "A local mode here lies outside the perfect crystal's phonon bands (over 1% above their top, or in a gap and 2.5% clear of them), and has at least 30% of its kinetic energy on the light atoms and their neighbours. The defect's other atoms may have modes of their own, which are given apart, and only where they were calculated and lie over 2% above the bands. The point group is that of the atoms within about 3 Å of the defect, to 0.05 Å. Modes that it makes degenerate are given as one, at their mean, since the cell's shape and its k-points can split them, and can lower the point group too. Wavenumbers are harmonic unless they're called anharmonic, and are for each element's commonest isotope. Whether a mode shows in infrared absorption or Raman scattering isn't calculated. A light atom's force constants and own wavenumbers are with every other atom held, along its three principal axes, and aren't lines of a spectrum. Its quartiles are those of the wavenumbers among which its kinetic energy along that axis is shared once all atoms move. Inside the host's bands these are rough, since they rest mostly on the perfect crystal's force constants, and are no sharp lines. A small v is a vacancy.", "structure_in_r²SCAN": {"shape": "One Be lies on a 4-fold site of Ga, with 4 O at 1.64 to 1.69 Å. One Ca lies on a 6-fold site of Ga, with 6 O at 2.14 to 2.37 Å. Those two atoms are 3.27 Å apart.", "point_group": "C1", "atoms_Å": {"Be#1": "0.000 0.000 0.000", "O#2": "-0.913 -1.359 -0.089", "O#3": "-0.876 1.404 -0.004", "O#4": "1.268 0.007 -1.066", "O#5": "0.414 -0.392 1.589", "Ca#6": "0.144 1.479 2.912"}, "largest_force_left_eV/Å": 0.008}, "electrons_in_r²SCAN": {"net_spin_μB": 1, "moments_in_the_atoms'_spheres_μB": {"O#2": 0.22, "O#5": 0.6}, "least_gap_within_one_spin_at_the_k_point_eV": 0.98, "energies_of_other_net_spins_above_it_unrelaxed_eV": {"3 μB": 4.04}}, "top_of_the_host's_phonon_bands_in_r²SCAN": "809 cm⁻¹, from the force constants of a perfect cell of 170 sites. Those lack the long-range field of the longest longitudinal optical waves, which may lie higher, or in a gap. Without that field a gap among the optical bands can also close, and a mode in it then isn't listed.", "local_modes": "In r²SCAN none was found about Be#1, whose motion is shared among the host's own modes, or only weakly localised.", "light_atoms_in_r²SCAN": [{"atom": "Be#1", "neighbours_Å": {"O#2": 1.64, "O#3": 1.655, "O#4": 1.656, "O#5": 1.688}, "principal_axes": [{"axis": "-0.36 -0.87 0.34", "force_constant_eV/Å²": 14.4, "own_wavenumber_cm⁻¹": 659, "quartiles_cm⁻¹": [550, 700, 770]}, {"axis": "0.79 -0.48 -0.39", "force_constant_eV/Å²": 12.9, "own_wavenumber_cm⁻¹": 624, "quartiles_cm⁻¹": [540, 650, 690]}, {"axis": "0.50 0.13 0.86", "force_constant_eV/Å²": 8.85, "own_wavenumber_cm⁻¹": 517, "quartiles_cm⁻¹": [410, 530, 570]}]}], "own_wavenumber_of_Be#1_along_its_stiffest_axis": {"by_method_cm⁻¹": {"r²SCAN": 659, "HSE06": 681, "PBEsol": 621, "RPBE": 647}, "methods'_range_as_%_of_their_mean": 9.1}, "bonds_by_method_Å": {"mean from Be#1 to O#2, O#3, O#4 and O#5": {"r²SCAN": 1.66, "HSE06": 1.665, "PBEsol": 1.664, "RPBE": 1.653}}, "host_crystal": {"primitive_cell_Å": ["0.0000 3.0398 0.0000", "-1.3888 0.0000 5.6410", "6.1283 -1.5199 0.0022"], "supercell_matrices": {"80 sites": [[-1, 1, -1], [2, 0, -1], [-3, -1, -1]]}}, "run_times": ["r²SCAN relaxation, force constants and local modes, in VASP, in the small cell (80 atoms): 1,884 s on 16 vCPUs (AMD EPYC).", "HSE06 relaxation and displacements, in VASP, in the small cell (80 atoms): 7,464 s on 32 vCPUs (AMD EPYC).", "PBEsol relaxation and displacements, in VASP, in the small cell (80 atoms): 930 s on 16 vCPUs (AMD EPYC).", "RPBE relaxation and displacements, in VASP, in the small cell (80 atoms): 1,487 s on 16 vCPUs (AMD EPYC).", "r²SCAN single point at another spin, in VASP, in the small cell (80 atoms): 245 s on 16 vCPUs (AMD EPYC)."]}